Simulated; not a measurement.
{"series": "Reactions with SiH2Cl2 in the gas: exchange of ligands, by its Si–Cl, at a precursor's hfac", "what_changes": "the precursor, which may be a fragment of one or the product of its earlier exchanges, and may never have been made", "about": "These values are gathered from the members' own records, and the series may have further members that aren't given here. A pair of members is compared in the methods that have both. The methods disagree on it if two put it in opposite orders, each by more than any stated margin, and it's otherwise too close to tell if one is within that margin. Signs are counted likewise. A percentage is null where the mean size is within the margin. Agreement between methods doesn't show that they're right.", "quantities": [{"quantity": "the reaction's enthalpy at 298 K, in kJ/mol", "methods_and_checks": ["Single points in def2-TZVPD in PySCF, on ωB97X-D3(BJ) structures (or in a few cases ωB97X-V's) that the learned potential OrbMol-v2 proposed, with harmonic thermal terms. Each is one reaction of free molecules in the gas, which was listed by rule, and the pair may react faster in another way. Against measurements on small molecules, ωB97M-V missed three of our five marks. Its reaction enthalpies are off by 7 kJ/mol on average (8%) in 27 cases with no transition metal, which passed, and by 20 (24%) in 14 with one, which missed. Its 16 rates of abstraction are off threefold on average, which passed. Its 12 other rates are off twentyfold, and their changes between like cases by 106%, which missed. The worst are its only two of transition metals: Ti(NMe2)4 with NH3 is ten million times too slow, for no known reason, and Fe(CO)4 with H2, which changes spin, 20,000 times too fast. Its 20 activation energies are off by 7 kJ/mol (42%), which missed. In that order CCSD(T), which lacks that Ti case, is off by 6%, 16%, elevenfold, eightfold and 21%. Four more cases have no calculated rate. Nearly all the rates are of silanes and germanes, and none is of Mo, W, Ru, Rh or Ir, nor of an exchange between centres, a silylation, an addition to an oxo or a transfer of O."], "members": [{"member": "Ir(hfac)(CO)2 + SiH2Cl2 → IrCl(CO)2 + SiH2ClOC(CF3)(CHC(CF3)(O)) (hfac is hexafluoroacetylacetonate, C5HO2F6)", "ωB97M-V": 113.4, "PW6B95-D3(BJ)": 111.3, "PBE0-D3(BJ)": 114.3, "r²SCAN-D4": 118.0}, {"member": "Rh(hfac)(CO)2 + SiH2Cl2 → RhCl(CO)2 + SiH2ClOC(CF3)(CHC(CF3)(O)) (hfac is hexafluoroacetylacetonate, C5HO2F6)", "note": "Its own record has doubts.", "ωB97M-V": 108.9, "PW6B95-D3(BJ)": 108.1, "PBE0-D3(BJ)": 111.2, "r²SCAN-D4": 119.3}], "agreement": {"margin": 4.0, "all methods": {"on_each_member's_sign": {"agree": 2, "disagree": 0}, "on_each_pair's_order": {"agree": 0, "disagree": 0, "too_close_to_tell": 1}}, "PW6B95-D3(BJ) against ωB97M-V": {"on_each_member's_sign": {"agree": 2, "disagree": 0}, "on_each_pair's_order": {"agree": 0, "disagree": 0, "too_close_to_tell": 1}, "mean_difference": -1.45, "mean_absolute_difference_as_percent_of_the_mean_size": 1.3, "mean_absolute_difference_in_changes_between_members_as_percent_of_their_mean_size": 28.9}, "PBE0-D3(BJ) against ωB97M-V": {"on_each_member's_sign": {"agree": 2, "disagree": 0}, "on_each_pair's_order": {"agree": 0, "disagree": 0, "too_close_to_tell": 1}, "mean_difference": 1.6, "mean_absolute_difference_as_percent_of_the_mean_size": 1.4, "mean_absolute_difference_in_changes_between_members_as_percent_of_their_mean_size": 31.1}, "r²SCAN-D4 against ωB97M-V": {"on_each_member's_sign": {"agree": 2, "disagree": 0}, "on_each_pair's_order": {"agree": 0, "disagree": 0, "too_close_to_tell": 1}, "mean_difference": 7.5, "mean_absolute_difference_as_percent_of_the_mean_size": 6.7, "mean_absolute_difference_in_changes_between_members_as_percent_of_their_mean_size": 128.9}}}, {"quantity": "the enthalpy of the fastest path's highest saddle over the free reactants at 298 K, in kJ/mol", "methods_and_checks": ["Single points in def2-TZVPD in PySCF, on ωB97X-D3(BJ) structures (or in a few cases ωB97X-V's) that the learned potential OrbMol-v2 proposed, with harmonic thermal terms. Each is one reaction of free molecules in the gas, which was listed by rule, and the pair may react faster in another way. Against measurements on small molecules, ωB97M-V missed three of our five marks. Its reaction enthalpies are off by 7 kJ/mol on average (8%) in 27 cases with no transition metal, which passed, and by 20 (24%) in 14 with one, which missed. Its 16 rates of abstraction are off threefold on average, which passed. Its 12 other rates are off twentyfold, and their changes between like cases by 106%, which missed. The worst are its only two of transition metals: Ti(NMe2)4 with NH3 is ten million times too slow, for no known reason, and Fe(CO)4 with H2, which changes spin, 20,000 times too fast. Its 20 activation energies are off by 7 kJ/mol (42%), which missed. In that order CCSD(T), which lacks that Ti case, is off by 6%, 16%, elevenfold, eightfold and 21%. Four more cases have no calculated rate. Nearly all the rates are of silanes and germanes, and none is of Mo, W, Ru, Rh or Ir, nor of an exchange between centres, a silylation, an addition to an oxo or a transfer of O."], "members": [{"member": "Ir(hfac)(CO)2 + SiH2Cl2 → IrCl(CO)2 + SiH2ClOC(CF3)(CHC(CF3)(O)) (hfac is hexafluoroacetylacetonate, C5HO2F6)", "ωB97M-V": 89.6, "PW6B95-D3(BJ)": 89.6, "PBE0-D3(BJ)": 95.0, "r²SCAN-D4": 97.1}, {"member": "Rh(hfac)(CO)2 + SiH2Cl2 → RhCl(CO)2 + SiH2ClOC(CF3)(CHC(CF3)(O)) (hfac is hexafluoroacetylacetonate, C5HO2F6)", "note": "Its own record has doubts.", "ωB97M-V": 88.1, "PW6B95-D3(BJ)": 87.5, "PBE0-D3(BJ)": 90.7, "r²SCAN-D4": 92.2}], "agreement": {"margin": 4.0, "all methods": {"on_each_member's_sign": {"agree": 2, "disagree": 0}, "on_each_pair's_order": {"agree": 0, "disagree": 0, "too_close_to_tell": 1}}, "PW6B95-D3(BJ) against ωB97M-V": {"on_each_member's_sign": {"agree": 2, "disagree": 0}, "on_each_pair's_order": {"agree": 0, "disagree": 0, "too_close_to_tell": 1}, "mean_difference": -0.3, "mean_absolute_difference_as_percent_of_the_mean_size": 0.3, "mean_absolute_difference_in_changes_between_members_as_percent_of_their_mean_size": null}, "PBE0-D3(BJ) against ωB97M-V": {"on_each_member's_sign": {"agree": 2, "disagree": 0}, "on_each_pair's_order": {"agree": 0, "disagree": 0, "too_close_to_tell": 1}, "mean_difference": 4.0, "mean_absolute_difference_as_percent_of_the_mean_size": 4.5, "mean_absolute_difference_in_changes_between_members_as_percent_of_their_mean_size": null}, "r²SCAN-D4 against ωB97M-V": {"on_each_member's_sign": {"agree": 2, "disagree": 0}, "on_each_pair's_order": {"agree": 0, "disagree": 0, "too_close_to_tell": 1}, "mean_difference": 5.8, "mean_absolute_difference_as_percent_of_the_mean_size": 6.5, "mean_absolute_difference_in_changes_between_members_as_percent_of_their_mean_size": null}}}]}